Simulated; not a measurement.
{"property": "wetting of a surface by a metal: the energies of its first pseudomorphic layers", "metal": "V", "substrate": "Ir(111)", "series": ["Whole layers on Ir(111), by the metal", "Whole layers of V, by the substrate"], "slab": "The slab was cut from the bulk crystal, and its lowest 2 atoms are held. Its cell has 8 atoms.", "method": "Plane-wave PAW DFT, with a dipole correction, a 18×18 k-mesh and 0.15 eV of Gaussian smearing, from which the energies are extrapolated to none. r²SCAN+rVV10 (cutoff 570 eV) chose the structures. PBEsol (420 eV), rev-vdW-DF2 (420 eV) and RPBE (420 eV) relaxed those again wherever they give a value, with no wider search. Each of these has its own lattice constant. In the DFT code each final energy had a search for lower electronic states with collinear spins, which doesn't try every magnetic order. There is no spin–orbit, zero-point or thermal term, and no vibrations were calculated. The free atom is in each method's lowest state, which needn't be the real atom's.", "search": "Each layer has one atom in the face's smallest cell. It was relaxed from each deep hollow of the best stack so far. Each method then relaxed the best again from a shifted start with no symmetry, while the other places may be saddles. The buried layer began as the first, with its atom and the substrate's top one swapped. The face's smallest cell allows nothing with a longer period, such as a slightly denser or looser layer, a dislocation, a ripple, or an alloy or antiferromagnetic order within a layer, any of which could lie lower. The clean face is unreconstructed too, which favours wetting where the real one reconstructs.", "definitions": "A layer's energy is the best stack's with it less the best without it, for each atom, over the unstrained bulk metal. If the first is negative, a whole layer is lower than large islands on this bare surface, so the metal wets it in equilibrium. If it's positive, this pseudomorphic layer alone doesn't wet.", "known_errors": "This method missed our own mark against measurements. In r²SCAN+rVV10 the first layer's sign gave the observed growth in 29 of 35 pairs, and wrongly said 'wets' in 1 and 'does not wet' in 5, while guessing that metals alone are wetted gets 29. Most of the latter misses are cobalt's. Real growth needn't be in equilibrium, and no nitride or carbide was among those pairs. On twelve of their own faces, metals' layers, which should be zero, were within 0.04 eV of it (about 1% of their cohesive energies). The smallest cell can hold a layer that isn't stable. Growing a stack layer by layer can miss a lower one. ", "doubts": ["Some of these results are doubtful; see the notes after them."], "layers'_energies_over_the_bulk_metal_eV": {"layer 1": {"r²SCAN+rVV10": -0.33, "PBEsol": -0.21, "rev-vdW-DF2": -0.22, "RPBE": -0.19}, "layer 2": {"r²SCAN+rVV10": -0.14, "PBEsol": -0.13, "rev-vdW-DF2": -0.15, "RPBE": -0.12}, "layer 3": {"r²SCAN+rVV10": 0.09, "PBEsol": 0.09, "rev-vdW-DF2": 0.08, "RPBE": 0.09}}, "agreement_on_the_sign": {"layer 1": "all 4 methods agree", "layer 2": "all 4 methods agree", "layer 3": "all 4 methods agree"}, "first_layer's_change_of_the_surface_energy_J_per_m2": {"r²SCAN+rVV10": -0.82, "PBEsol": -0.53, "rev-vdW-DF2": -0.54, "RPBE": -0.46}, "first_layer's_binding_against_free_atoms_eV": {"r²SCAN+rVV10": 5.24, "PBEsol": 6.18, "rev-vdW-DF2": 5.78, "RPBE": 5.02}, "first_layer_buried_under_the_substrate's_top_layer_over_lying_on_it_eV": {"r²SCAN+rVV10": -1.14, "PBEsol": -1.14, "rev-vdW-DF2": -1.16, "RPBE": -1.17}, "free_atom's_unpaired_electrons": {"r²SCAN+rVV10": 5.0, "PBEsol": 5.0, "rev-vdW-DF2": 5.0, "RPBE": 5.0}, "bulk_metal_cohesive_energy_eV": {"r²SCAN+rVV10": 4.91, "PBEsol": 5.97, "rev-vdW-DF2": 5.56, "RPBE": 4.83}, "in_r²SCAN+rVV10": {"surface_cell_ang": [[2.711, 0.0], [1.356, 2.348]], "bulk_metal": "bcc, with a = 2.975 Å", "principal_strains_of_the_layers_percent": {"against its own bcc (110)": [11.6, -8.9], "against fcc (111) at the same volume per atom": [2.3, 2.3]}, "clean_slab": {"work_function_eV": 5.63}, "with 1 layer": {"neighbours_beneath_from_the_first_layer_up": ["3 Ir at 2.57 Å, and straight above Ir at a depth of 4.33 Å"], "top_layer's_other_places_over_this_one_eV": {"3 Ir at 2.58 Å, and straight above Ir at a depth of 6.57 Å": 0.07}, "bader_charges_from_the_first_layer_up_e": [0.5], "Hirshfeld_moments_from_the_first_layer_up_muB": [1.2], "top_layer's_d_band_centre_within_-10_to_8_eV_of_the_Fermi_level_eV": 0.4, "work_function_eV": 4.36, "atoms_ang": ["Ir 1.356 0.783 2.000", "Ir 2.711 1.565 4.214", "Ir 0.000 0.000 6.408", "Ir 1.356 0.783 8.630", "Ir 2.711 1.566 10.845", "Ir 0.000 0.000 13.055", "Ir 1.356 0.783 15.259", "Ir 2.712 1.566 17.548", "V 5.423 3.132 19.588"]}, "with 2 layers": {"neighbours_beneath_from_the_first_layer_up": ["2 Ir at 2.60 Å and 1 Ir at 2.61 Å, and straight above Ir at a depth of 4.35 Å", "2 V at 2.44 Å"], "bader_charges_from_the_first_layer_up_e": [0.59, -0.08], "Hirshfeld_moments_from_the_first_layer_up_muB": [-0.22, 1.29], "top_layer's_d_band_centre_within_-10_to_8_eV_of_the_Fermi_level_eV": 0.66, "work_function_eV": 4.36, "atoms_ang": ["Ir 1.356 0.783 2.000", "Ir 2.711 1.565 4.214", "Ir 0.000 0.000 6.408", "Ir 1.356 0.782 8.629", "Ir 2.712 1.565 10.845", "Ir 0.001 -0.001 13.056", "Ir 1.356 0.782 15.262", "Ir 2.702 1.558 17.533", "V 5.398 3.115 19.614", "V 7.458 4.304 21.645"]}, "with 3 layers": {"neighbours_beneath_from_the_first_layer_up": ["2 Ir at 2.60 Å and 1 Ir at 2.61 Å, and straight above Ir at a depth of 4.35 Å", "2 V at 2.51 Å", "2 V at 2.42 Å, and straight above V at a depth of 4.12 Å"], "bader_charges_from_the_first_layer_up_e": [0.48, 0.12, -0.1], "Hirshfeld_moments_from_the_first_layer_up_muB": [0.07, -0.12, 1.29], "top_layer's_d_band_centre_within_-10_to_8_eV_of_the_Fermi_level_eV": 0.71, "work_function_eV": 4.45, "atoms_ang": ["Ir 1.356 0.783 2.000", "Ir 2.711 1.565 4.214", "Ir 0.000 0.000 6.408", "Ir 1.356 0.782 8.629", "Ir 2.712 1.565 10.845", "Ir 0.001 -0.001 13.056", "Ir 1.357 0.782 15.260", "Ir 2.706 1.561 17.534", "V 5.405 3.120 19.614", "V 7.504 4.333 21.727", "V 9.554 5.517 23.732"]}, "with the buried layer": {"top_atoms_ang": ["Ir 0.001 0.001 13.037", "Ir 1.358 0.784 15.335", "V 2.714 1.567 17.446", "Ir 5.425 3.132 19.457"]}}, "notes_on_the_results": {"doubts": ["The program questioned the state or energy of the free atom in PBEsol (fractionally_occupied_shell) and the free atom in rev-vdW-DF2 (fractionally_occupied_shell)."]}, "run_times": ["r²SCAN+rVV10 relaxation of a bulk metal in the DFT code, 2 runs (1 atoms): 12 to 23 s each on 8 vCPUs (AMD EPYC).", "r²SCAN+rVV10 relaxation of a clean slab (8 atoms): 131 s on 16 vCPUs (AMD EPYC).", "r²SCAN+rVV10 relaxation of whole layers, with the search for lower states, in the DFT code, 8 runs (9 to 11 atoms): 326 to 1,377 s each on 8 vCPUs (AMD EPYC).", "r²SCAN+rVV10 relaxation of whole layers from a shifted start, with no symmetry, in the DFT code, 4 runs (9 to 11 atoms): 128 to 371 s each on 8 vCPUs (AMD EPYC).", "PBEsol relaxation of a bulk metal in the DFT code, 2 runs (1 atoms): 8 to 11 s each on 8 vCPUs (AMD EPYC).", "PBEsol relaxation of a clean slab (8 atoms): 6 s on 16 vCPUs (AMD EPYC).", "PBEsol relaxation of whole layers, with the search for lower states, in the DFT code, 4 runs (9 to 11 atoms): 96 to 356 s each on 8 vCPUs (AMD EPYC).", "PBEsol relaxation of whole layers from a shifted start, with no symmetry, in the DFT code, 4 runs (9 to 11 atoms): 63 to 96 s each on 8 vCPUs (AMD EPYC).", "rev-vdW-DF2 relaxation of a bulk metal in the DFT code, 2 runs (1 atoms): 7 to 11 s each on 8 vCPUs (AMD EPYC).", "rev-vdW-DF2 relaxation of a clean slab (8 atoms): 7 s on 16 vCPUs (AMD EPYC).", "rev-vdW-DF2 relaxation of whole layers, with the search for lower states, in the DFT code, 4 runs (9 to 11 atoms): 118 to 415 s each on 8 vCPUs (AMD EPYC).", "rev-vdW-DF2 relaxation of whole layers from a shifted start, with no symmetry, in the DFT code, 4 runs (9 to 11 atoms): 63 to 144 s each on 8 vCPUs (AMD EPYC).", "RPBE relaxation of a bulk metal in the DFT code, 2 runs (1 atoms): 9 to 10 s each on 8 vCPUs (AMD EPYC).", "RPBE relaxation of a clean slab (8 atoms): 6 s on 16 vCPUs (AMD EPYC).", "RPBE relaxation of whole layers, with the search for lower states, in the DFT code, 4 runs (9 to 11 atoms): 116 to 500 s each on 8 vCPUs (AMD EPYC).", "RPBE relaxation of whole layers from a shifted start, with no symmetry, in the DFT code, 4 runs (9 to 11 atoms): 54 to 148 s each on 8 vCPUs (AMD EPYC).", "r²SCAN+rVV10 single point of a clean slab, with the search for lower states, in the DFT code (8 atoms): 125 s on 16 vCPUs (AMD EPYC).", "r²SCAN+rVV10 states of a free atom in the DFT code (1 atoms): 83 s on 8 vCPUs (AMD EPYC).", "PBEsol single point of a clean slab, with the search for lower states, in the DFT code (8 atoms): 41 s on 16 vCPUs (AMD EPYC).", "PBEsol states of a free atom in the DFT code (1 atoms): 22 s on 8 vCPUs (AMD EPYC).", "rev-vdW-DF2 single point of a clean slab, with the search for lower states, in the DFT code (8 atoms): 41 s on 16 vCPUs (AMD EPYC).", "rev-vdW-DF2 states of a free atom in the DFT code (1 atoms): 48 s on 8 vCPUs (AMD EPYC).", "RPBE single point of a clean slab, with the search for lower states, in the DFT code (8 atoms): 38 s on 16 vCPUs (AMD EPYC).", "RPBE states of a free atom in the DFT code (1 atoms): 31 s on 8 vCPUs (AMD EPYC)."]}